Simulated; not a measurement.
{"material": "Pnma LaCrO₃(100) on F-43m CdTe(110)", "family": "junctions of semiconductors and insulators", "design": {"substrate": "CdTe", "film": "LaCrO3", "fit": 1}, "method": "One abrupt interface between two stoichiometric slabs in vacuum, at 0 K, with the film strained to the substrate. Indices are on the axes of each space group's standard setting. Each crystal was relaxed beforehand in r²SCAN+rVV10 in VASP. The learned potential PET-MAD ranked its faces and endings, and with D3 chose the arrangement, and but for magnetic metals and some other magnets set the film's thinning and inner displacements and each slab's far face, which DFT holds as they are. r²SCAN+rVV10 in our DFT code (PAW, 480 eV, dipole correction) relaxed up to 6 Å on each side of the interface, and the same atoms of each slab alone, for up to three pairs of endings. The values are those of the pair with the highest work of separation less the cost of its two cuts, which is the potential's less what the bare slabs gain in DFT. Band edges are those of the unstrained bulk crystals in HSE06, plus any spin–orbit shift from r²SCAN in VASP, lined up by the atoms' potentials in each slab's middle, and followed to the interface along any field there.", "check_against_measurements": {"summary": "The valence offsets were compared with published measurements on 103 pairs, whatever face was measured, and the conduction offsets on 40, many of them derived from measured gaps. They were 0.91 and 0.93 eV off (root mean square). Half of the valence offsets were within 0.38 eV, but 19 missed by over 1 eV, and the worst by 3.9 eV. Sorted afterwards, those with a face that is said to be made neutral by a partly filled plane, or with a warning of a field, did no better than predicting no change, and those with a gap of over 6 eV were about 1.2 eV off. The work and the dipole are unchecked. About a fifth of the library was added after this comparison: most of its magnets, ordered alloys and semimetals, every crystal of over 24 atoms, and those with Pr, Nd or a noble gas.", "properties": {"valence offset": {"bar": "missed, with a mean error in a change of 0.92 eV, against a bar of 0.35 and 1.76 for predicting no change", "least_change_taken_as_resolved": "0.95 eV"}, "conduction offset": {"bar": "missed, with a mean error in a change of 0.70 eV, against a bar of 0.35 and 1.42 for predicting no change", "least_change_taken_as_resolved": "0.95 eV"}}}, "known_limit": "Our DFT code often warns that a k-mesh, which is shifted off Γ, lacks the crystal's symmetry. For 107 bulk crystals with that warning, the HSE06 gaps were within 0.1 eV of VASP's. Its effect on the slabs is untested.", "warnings": ["HSE06 can miss a magnet's gap by over 1 eV. It makes those of iron(III)'s and chromium(III)'s oxides too wide, and those of manganese(II)'s compounds too narrow.", "Nothing tests how far the two crystals would react in time, or whether this interface could be grown. Other faces, endings or oxygen contents can give very different values."], "caution": "Some of these results are doubtful; see the notes after them.", "substrate": {"formula": "CdTe", "space_group": "F-43m", "lattice_lengths_A": [6.527, 6.527, 6.527], "face": "(110)", "cells_in_the_ending": 1, "outer_planes_before_relaxing": "CdTe, CdTe at 2.3 Å", "on_the_relaxed_bare_face": "each element's outermost atom lies at a depth of 0.0 Å for Te and 0.8 Å for Cd", "hse06_gap_eV": 1.29, "r2scan_rvv10_gap_without_spin_orbit_coupling_eV": 1.17, "spin_orbit_coupling_included": true, "bare_ionisation_energy_eV": 5.45, "bare_electron_affinity_eV": 4.16}, "film": {"formula": "LaCrO3", "space_group": "Pnma", "lattice_lengths_A": [5.47, 7.74, 5.513], "face": "(100)", "cells_in_the_ending": 1, "outer_planes_before_relaxing": "O₂, La₂Cr₂O₂ at 1.5 Å, O₄ at 2.9 Å (the cut goes through a plane of O₄, and leaves it partly filled, with O₂)", "on_the_relaxed_bare_face": "each element's outermost atom lies at a depth of 0.0 Å for O, 1.0 Å for La and 1.0 Å for Cr", "space_group_note": "The group is that without the spins. The cell was relaxed in a magnetic order of lower symmetry.", "note": "The lattice lengths are the unstrained crystal's, and the bare levels the strained film's.", "hse06_gap_eV": 4.41, "r2scan_rvv10_gap_without_spin_orbit_coupling_eV": 2.45, "spin_orbit_coupling_included": false, "bare_ionisation_energy_eV": 6.27, "bare_electron_affinity_eV": 1.87}, "fit": "2 cells of LaCrO₃(100) on 3 of CdTe(110), with [010] along [1-1-2], in 90.4 Å² and 200 atoms; the film is strained by +3.3% and +2.5% in the plane and −2.0% along its normal", "values": {"valence_offset_eV": -1.37, "conduction_offset_eV": 1.75, "work_of_separation_J_per_m2": 0.73, "shortest_distance_across_A": 2.21, "interface_dipole_eV": -0.54, "alignment": "straddling (type I), with the lower conduction edge in CdTe and the higher valence edge in CdTe"}, "standard_errors": {}, "definitions": {"valence_offset_eV": "The film's valence edge less the substrate's.", "conduction_offset_eV": "The film's conduction edge less the substrate's.", "work_of_separation_J_per_m2": "The energy to part the interface into two relaxed slabs, with the film still strained.", "shortest_distance_across_A": "The shortest distance between an atom of the substrate and one of the film.", "interface_dipole_eV": "How far joining raises the film's levels against the substrate's, from where a common vacuum level puts them."}, "search": ["the learned potential PET-MAD, with D3's dispersion, relaxed 48 placings of 2 pairs of endings, and has a work of separation of 0.70 J/m² for this one", "CdTe ends, before relaxing and in one cell of its face, in CdTe, CdTe at 2.3 Å", "LaCrO₃ ends, before relaxing and in one cell of its face, in O₂, La₂Cr₂O₂ at 1.5 Å, O₄ at 2.9 Å (the cut goes through a plane of O₄, and leaves it partly filled, with O₂)", "the potential has no spin, and was given Ga in place of Cr"], "other_endings": ["in the same DFT with LaCrO₃ ending in O₂, La₂Cr₂O₂ at 1.2 Å, O₄ at 2.6 Å (the cut goes through a plane of O₄, and leaves it partly filled, with O₂), which ranks 0.62 J/m² behind: valence offset −1.19 eV, conduction offset +1.93 eV, dipole −0.45 eV and work of separation 0.51 J/m², with a bare ionisation energy of 6.19 eV for LaCrO₃ and O–Cd nearest across (its joined cell's furthest atom, of Cd, moved 0.98 Å)"], "bonding": "shortest distance across 2.21 Å (O–Cd, the film's atom first); contacts within 1.17 times their covalent radii and 0.7 Å of both atoms' shortest: O–Cd 3.3 per nm² at 2.21–2.24 Å, Cr–Te 2.2 per nm² at 2.99–3.00 Å, La–Te 3.3 per nm² at 3.28–3.63 Å", "magnetism": ["bulk LaCrO₃ is antiferromagnetic, with 2.7 µB on Cr, which came lowest from 4 collinear starts in VASP's r²SCAN before it was relaxed, by 28 meV for each magnetic atom; longer and non-collinear orders weren't tried, and the real crystal's may differ", "in our DFT code's spheres, which differ from VASP's, its magnetic atoms nearest the interface have 2.2 to 2.3 µB on Cr, against 2.2 µB on Cr at the bare face; inside the slab they have 2.3 to 2.4 µB on Cr", "LaCrO₃'s cells are counted as magnetic ones, and its slab's moments needn't cancel", "LaCrO₃'s edges leave out spin–orbit coupling", "with spins started as in the bulk, the joined cell has 0.0 µB, and its parts 0.0"], "moments_of_the_structures_atoms_bohr_magnetons": [-0.0, -0.0, -0.0, -0.0, -0.0, -0.0, -0.0, -0.0, -0.0, -0.0, 0.0, -0.0, -0.0, -0.0, 0.0, -0.0, -0.0, -0.0, -0.0, -0.02, 0.0, 0.0, -0.0, 0.0, 0.0, 0.0, 0.0, 0.0, 0.0, 0.0, -0.0, 0.0, 0.0, 0.0, 0.0, 0.0, 0.0, -0.0, -0.0, 0.0, 0.0, -0.0, 0.0, 0.0, 0.0, -0.0, -0.0, 0.0, 0.0, -0.0, 0.0, 0.0, 0.0, -0.0, 0.0, 0.0, 0.0, 0.0, 0.0, 0.01, -0.03, 0.05, -0.0, -0.02, 2.14, -2.16, -0.04, 0.01, -0.0, 0.04, 0.04, -0.01, -0.0, -0.02, -2.28, 2.25, -0.02, -0.0, -0.0, -0.01, 0.0, -0.01, -0.0, 0.01, 2.35, -2.32, 0.0, -0.0, 0.0, -0.0, -0.0, -0.0, -0.0, 0.0, -2.34, 2.34, 0.0, 0.0, -0.01, -0.0, 0.01, -0.0, 0.0, 0.0, 2.34, -2.32, 0.0, -0.0, 0.0, -0.0, 0.0, -0.0, 0.0, -0.0, -2.33, 2.31, 0.0, 0.0, 0.01, 0.0, -0.01, -0.01, 0.0, 0.01, 2.24, -2.3, -0.0, -0.0, 0.02, -0.03, -0.03, 0.05, -0.0, -0.02, 2.14, -2.16, -0.04, 0.01, -0.0, 0.04, 0.04, -0.01, -0.0, -0.02, -2.28, 2.25, -0.02, -0.0, -0.0, -0.01, 0.0, -0.01, -0.0, 0.01, 2.35, -2.32, 0.0, -0.0, 0.0, -0.0, -0.0, -0.0, -0.0, 0.0, -2.34, 2.34, 0.0, 0.0, -0.01, -0.0, 0.01, -0.0, 0.0, 0.0, 2.34, -2.33, 0.0, -0.0, -0.0, -0.0, 0.0, 0.0, -0.0, -0.0, -2.33, 2.31, -0.0, 0.0, 0.01, -0.01, 0.0, -0.0, 0.0, 0.0, 2.28, -2.23, 0.01, 0.0, 0.04, -0.02], "structure": {"cell_A": [[4.615, 6.527, 0.0], [-9.23, 6.527, 0.0], [0.0, 0.0, 56.0]], "symbols": "Cd Te Cd Te Cd Te Cd Te Cd Te Cd Te Cd Te Cd Te Cd Te Cd Te Cd Te Cd Te Cd Te Cd Te Cd Te Cd Te Cd Te Cd Te Cd Te Cd Te Cd Te Cd Te Cd Te Cd Te Cd Te Cd Te Cd Te Cd Te Cd Te Cd Te O O La O Cr Cr O La O O O O La O Cr Cr O La O O O O La O Cr Cr O La O O O O La O Cr Cr O La O O O O La O Cr Cr O La O O O O La O Cr Cr O La O O O O La O Cr Cr O La O O O O La O Cr Cr O La O O O O La O Cr Cr O La O O O O La O Cr Cr O La O O O O La O Cr Cr O La O O O O La O Cr Cr O La O O O O La O Cr Cr O La O O O O La O Cr Cr O La O O", "substrate_atoms": 60, "positions_from_the_learned_potential_A": [[-2.31, 10.26, 8.29], [-4.62, 11.57, 7.48], [-4.62, 6.46, 9.9], [-2.31, 8.11, 10.03], [-2.31, 9.79, 12.29], [-4.62, 11.42, 12.29], [-4.62, 13.05, 14.6], [-2.31, 8.16, 14.6], [-2.31, 9.79, 16.91], [-4.62, 11.42, 16.91], [-4.62, 6.53, 19.21], [-2.31, 8.16, 19.21], [-2.31, 9.79, 21.52], [-4.62, 11.42, 21.52], [-4.62, 6.53, 23.83], [-2.31, 8.16, 23.83], [-2.45, 9.67, 26.27], [-4.57, 11.57, 26.24], [-4.53, 6.08, 28.38], [-2.4, 8.0, 28.58], [2.3, 3.73, 8.29], [-0.0, 5.04, 7.48], [-4.62, 12.99, 9.9], [-6.93, 8.11, 10.03], [2.31, 3.26, 12.29], [0.0, 4.9, 12.29], [0.0, 6.53, 14.6], [-6.92, 8.16, 14.6], [2.31, 3.26, 16.91], [0.0, 4.9, 16.91], [0.0, 0.0, 19.21], [-6.92, 8.16, 19.21], [-6.92, 9.79, 21.52], [0.0, 4.9, 21.52], [0.0, 0.0, 23.83], [-6.92, 8.16, 23.83], [-6.75, 9.89, 26.01], [0.1, 4.9, 26.13], [0.03, 0.66, 28.14], [-6.58, 8.03, 28.05], [-2.31, 3.73, 8.29], [-4.62, 5.04, 7.48], [-0.0, 6.46, 9.9], [2.3, 8.11, 10.03], [-2.31, 3.26, 12.29], [-4.62, 4.9, 12.29], [-4.62, 6.53, 14.6], [2.31, 8.16, 14.6], [-2.31, 3.26, 16.91], [-4.62, 4.9, 16.91], [0.0, 6.53, 19.21], [2.31, 8.16, 19.21], [-2.31, 3.26, 21.52], [-4.62, 4.9, 21.52], [0.0, 6.53, 23.83], [2.31, 8.16, 23.83], [-2.27, 3.35, 26.06], [-4.7, 4.71, 25.97], [0.13, 6.74, 28.19], [-2.37, 2.09, 28.59], [-2.8, 3.24, 48.52], [-2.04, 7.5, 48.49], [-0.03, 8.7, 47.55], [-0.17, 3.69, 47.52], [1.27, 5.01, 47.49], [-1.44, 2.3, 47.62], [-1.72, 10.26, 47.59], [-2.22, 5.33, 47.43], [-2.23, 2.56, 45.94], [0.2, 6.34, 46.73], [-4.16, 4.66, 46.09], [-2.53, 7.61, 45.87], [2.36, 6.91, 44.92], [-1.77, 5.07, 44.81], [-1.11, 6.9, 44.72], [-3.31, 3.62, 44.76], [-0.22, 8.69, 44.85], [-4.55, 6.75, 44.74], [-2.35, 2.49, 43.45], [0.41, 6.28, 43.62], [-4.25, 4.6, 43.28], [-2.29, 7.35, 43.28], [0.11, 8.49, 42.16], [-0.23, 3.84, 42.11], [1.24, 5.24, 42.07], [-1.07, 1.98, 42.07], [-1.91, 9.9, 42.03], [-2.25, 5.26, 41.98], [-2.51, 2.62, 40.86], [0.15, 6.39, 40.86], [-4.46, 4.76, 40.6], [-2.51, 7.52, 40.6], [2.36, 6.89, 39.48], [-1.91, 5.01, 39.43], [-1.07, 6.87, 39.39], [-3.38, 3.61, 39.39], [-0.23, 8.74, 39.35], [-4.5, 6.86, 39.3], [-2.29, 2.46, 38.18], [0.37, 6.23, 38.18], [-4.25, 4.6, 37.92], [-2.29, 7.35, 37.92], [0.11, 8.49, 36.8], [-0.23, 3.84, 36.74], [1.24, 5.24, 36.71], [-1.07, 1.98, 36.71], [-1.91, 9.9, 36.67], [-2.25, 5.26, 36.62], [-2.4, 2.55, 35.31], [0.03, 6.41, 35.58], [-4.39, 4.67, 35.34], [-2.54, 7.59, 35.15], [2.4, 6.88, 34.06], [-1.95, 5.0, 34.01], [-1.1, 6.86, 34.01], [-3.42, 3.61, 33.99], [-0.24, 8.71, 33.91], [-4.55, 6.89, 33.95], [-2.53, 2.68, 32.32], [0.35, 6.09, 33.0], [-4.38, 4.72, 32.75], [-2.18, 7.32, 32.3], [-0.1, 8.45, 31.34], [-0.18, 3.69, 31.4], [1.08, 5.29, 31.46], [-1.01, 1.81, 31.31], [-1.99, 9.96, 31.53], [-2.25, 5.09, 31.26], [-0.11, 6.2, 30.32], [-4.41, 4.68, 30.05], [-7.41, 6.5, 48.52], [2.58, 4.23, 48.49], [-4.65, 11.96, 47.55], [-4.79, 6.96, 47.52], [-3.35, 8.27, 47.49], [-6.06, 5.56, 47.62], [2.89, 7.0, 47.59], [-6.83, 8.59, 47.43], [-6.84, 5.82, 45.94], [-4.42, 9.6, 46.73], [0.46, 1.39, 46.09], [2.08, 4.35, 45.87], [-2.25, 10.18, 44.92], [-6.38, 8.33, 44.81], [-5.72, 10.17, 44.72], [-7.93, 6.89, 44.76], [-4.83, 11.95, 44.85], [0.07, 3.48, 44.74], [-6.97, 5.76, 43.45], [-4.2, 9.55, 43.62], [0.37, 1.34, 43.28], [2.33, 4.09, 43.28], [-4.5, 11.75, 42.16], [-4.85, 7.1, 42.11], [-3.38, 8.5, 42.07], [-5.69, 5.24, 42.07], [2.7, 6.64, 42.03], [-6.87, 8.52, 41.98], [-7.12, 5.88, 40.86], [-4.47, 9.66, 40.86], [0.15, 1.5, 40.6], [2.11, 4.25, 40.6], [-2.26, 10.16, 39.48], [-6.53, 8.27, 39.43], [-5.69, 10.14, 39.39], [-7.99, 6.87, 39.39], [-4.85, 12.0, 39.35], [0.11, 3.59, 39.3], [-6.91, 5.72, 38.18], [-4.25, 9.49, 38.18], [0.37, 1.34, 37.92], [2.33, 4.09, 37.92], [-4.5, 11.75, 36.8], [-4.85, 7.1, 36.74], [-3.38, 8.5, 36.71], [-5.69, 5.24, 36.71], [2.7, 6.64, 36.67], [-6.87, 8.52, 36.62], [-7.02, 5.83, 35.34], [-4.58, 9.65, 35.59], [0.25, 1.41, 35.39], [2.07, 4.32, 35.17], [-2.24, 10.15, 34.08], [-6.6, 8.3, 34.02], [-5.7, 10.11, 34.04], [-8.04, 6.88, 34.02], [-4.84, 11.93, 34.0], [0.07, 3.57, 33.98], [-7.07, 5.96, 32.45], [-4.21, 9.32, 33.04], [-0.01, 1.38, 32.89], [2.36, 4.07, 32.4], [-4.66, 11.73, 31.44], [-4.85, 7.11, 31.45], [-3.55, 8.66, 31.32], [-5.59, 5.18, 31.41], [2.56, 6.58, 31.47], [-6.83, 8.45, 31.26], [-4.83, 9.71, 30.45], [0.33, 0.84, 30.33]], "relaxed_positions_A": [[-2.31, 10.26, 8.29], [-4.62, 11.57, 7.48], [-4.62, 6.46, 9.9], [-2.31, 8.11, 10.03], [-2.31, 9.79, 12.29], [-4.62, 11.42, 12.29], [-4.62, 13.05, 14.6], [-2.31, 8.16, 14.6], [-2.31, 9.79, 16.91], [-4.62, 11.42, 16.91], [-4.62, 6.53, 19.21], [-2.31, 8.16, 19.21], [-2.31, 9.79, 21.52], [-4.62, 11.42, 21.52], [-4.62, 6.53, 23.83], [-2.31, 8.16, 23.83], [-2.47, 9.67, 26.26], [-4.57, 11.57, 26.25], [-4.5, 6.03, 28.41], [-2.44, 8.02, 28.59], [2.3, 3.73, 8.29], [-0.0, 5.04, 7.48], [-4.62, 12.99, 9.9], [-6.93, 8.11, 10.03], [2.31, 3.26, 12.29], [0.0, 4.9, 12.29], [0.0, 6.53, 14.6], [-6.92, 8.16, 14.6], [2.31, 3.26, 16.91], [0.0, 4.9, 16.91], [0.0, 0.0, 19.21], [-6.92, 8.16, 19.21], [-6.92, 9.79, 21.52], [0.0, 4.9, 21.52], [0.0, 0.0, 23.83], [-6.92, 8.16, 23.83], [-6.76, 9.88, 26.02], [0.1, 4.9, 26.15], [0.07, 0.66, 28.16], [-6.54, 8.01, 28.06], [-2.31, 3.73, 8.29], [-4.62, 5.04, 7.48], [-0.0, 6.46, 9.9], [2.3, 8.11, 10.03], [-2.31, 3.26, 12.29], [-4.62, 4.9, 12.29], [-4.62, 6.53, 14.6], [2.31, 8.16, 14.6], [-2.31, 3.26, 16.91], [-4.62, 4.9, 16.91], [0.0, 6.53, 19.21], [2.31, 8.16, 19.21], [-2.31, 3.26, 21.52], [-4.62, 4.9, 21.52], [0.0, 6.53, 23.83], [2.31, 8.16, 23.83], [-2.26, 3.34, 26.07], [-4.69, 4.69, 25.98], [0.08, 6.75, 28.22], [-2.35, 2.05, 28.59], [-2.8, 3.25, 48.47], [-2.05, 7.51, 48.44], [-0.04, 8.71, 47.5], [-0.18, 3.71, 47.46], [1.26, 5.02, 47.44], [-1.45, 2.31, 47.57], [-1.73, 10.28, 47.54], [-2.22, 5.34, 47.37], [-2.23, 2.57, 45.88], [0.19, 6.35, 46.68], [-4.17, 4.67, 46.04], [-2.54, 7.63, 45.82], [2.36, 6.93, 44.87], [-1.77, 5.08, 44.76], [-1.11, 6.92, 44.66], [-3.32, 3.64, 44.71], [-0.22, 8.7, 44.8], [-4.55, 6.76, 44.69], [-2.36, 2.51, 43.4], [0.41, 6.3, 43.57], [-4.26, 4.61, 43.23], [-2.29, 7.37, 43.23], [0.11, 8.5, 42.11], [-0.24, 3.85, 42.06], [1.23, 5.26, 42.02], [-1.08, 1.99, 42.02], [-1.92, 9.92, 41.98], [-2.26, 5.27, 41.93], [-2.51, 2.63, 40.81], [0.14, 6.41, 40.81], [-4.47, 4.77, 40.55], [-2.52, 7.53, 40.55], [2.35, 6.91, 39.43], [-1.92, 5.02, 39.37], [-1.08, 6.89, 39.34], [-3.38, 3.62, 39.34], [-0.24, 8.75, 39.3], [-4.51, 6.87, 39.25], [-2.3, 2.47, 38.13], [0.36, 6.24, 38.13], [-4.26, 4.61, 37.86], [-2.29, 7.37, 37.86], [0.11, 8.5, 36.75], [-0.24, 3.85, 36.69], [1.23, 5.26, 36.66], [-1.08, 1.99, 36.66], [-1.92, 9.92, 36.62], [-2.26, 5.27, 36.57], [-2.41, 2.57, 35.29], [0.04, 6.41, 35.52], [-4.39, 4.68, 35.29], [-2.54, 7.58, 35.12], [2.39, 6.9, 34.03], [-1.96, 5.02, 33.97], [-1.11, 6.87, 33.96], [-3.43, 3.62, 33.94], [-0.25, 8.72, 33.89], [-4.55, 6.91, 33.93], [-2.56, 2.71, 32.35], [0.37, 6.06, 32.96], [-4.46, 4.75, 32.73], [-2.18, 7.33, 32.31], [-0.11, 8.51, 31.32], [-0.15, 3.69, 31.37], [1.09, 5.28, 31.42], [-1.04, 1.8, 31.28], [-2.01, 10.01, 31.48], [-2.22, 5.11, 31.27], [-0.16, 6.26, 30.36], [-4.3, 4.62, 30.11], [-7.42, 6.51, 48.47], [2.57, 4.25, 48.44], [-4.65, 11.98, 47.5], [-4.79, 6.97, 47.46], [-3.36, 8.28, 47.44], [-6.06, 5.57, 47.57], [2.88, 7.02, 47.54], [-6.84, 8.61, 47.37], [-6.85, 5.83, 45.88], [-4.42, 9.62, 46.68], [0.45, 1.41, 46.04], [2.08, 4.36, 45.82], [-2.26, 10.19, 44.87], [-6.39, 8.35, 44.76], [-5.73, 10.18, 44.66], [-7.93, 6.9, 44.71], [-4.84, 11.96, 44.8], [0.06, 3.5, 44.69], [-6.97, 5.77, 43.4], [-4.21, 9.56, 43.57], [0.36, 1.35, 43.23], [2.32, 4.11, 43.23], [-4.51, 11.77, 42.11], [-4.85, 7.12, 42.06], [-3.38, 8.52, 42.02], [-5.69, 5.26, 42.02], [2.7, 6.66, 41.98], [-6.88, 8.54, 41.93], [-7.13, 5.89, 40.81], [-4.48, 9.67, 40.81], [0.14, 1.51, 40.55], [2.1, 4.27, 40.55], [-2.26, 10.17, 39.43], [-6.53, 8.29, 39.37], [-5.69, 10.15, 39.34], [-8.0, 6.89, 39.34], [-4.85, 12.01, 39.3], [0.11, 3.61, 39.25], [-6.91, 5.74, 38.13], [-4.25, 9.51, 38.13], [0.36, 1.35, 37.86], [2.32, 4.11, 37.86], [-4.51, 11.77, 36.75], [-4.85, 7.12, 36.69], [-3.38, 8.52, 36.66], [-5.69, 5.26, 36.66], [2.7, 6.66, 36.62], [-6.88, 8.54, 36.57], [-7.03, 5.85, 35.33], [-4.57, 9.65, 35.54], [0.24, 1.42, 35.34], [2.07, 4.31, 35.14], [-2.24, 10.18, 34.04], [-6.61, 8.31, 34.0], [-5.71, 10.12, 34.0], [-8.06, 6.89, 33.99], [-4.85, 11.95, 34.01], [0.07, 3.59, 33.95], [-7.1, 5.96, 32.51], [-4.21, 9.3, 32.99], [-0.06, 1.41, 32.86], [2.37, 4.09, 32.42], [-4.65, 11.73, 31.44], [-4.86, 7.09, 31.41], [-3.53, 8.63, 31.3], [-5.61, 5.22, 31.37], [2.55, 6.62, 31.46], [-6.85, 8.46, 31.29], [-4.85, 9.7, 30.48], [0.36, 0.81, 30.37]], "largest_force_eV_per_A": 0.075}, "notes_on_the_results": {"warnings": ["Alone, the slab of LaCrO₃ has states deep in its gap, as a face that isn't fully reconstructed does. Its bare levels, the dipole and the work may therefore be far from a real surface's, and so may the line-up where the crystals hardly bond."]}, "run_times": ["structure search with the learned potential PET-MAD and D3 (200 atoms): 458 s on 16 vCPUs (AMD EPYC).", "r²SCAN+rVV10 potentials and edges of a bulk crystal in our DFT code, 2 runs (2 to 20 atoms): 4 to 41 s each on 16 vCPUs (AMD EPYC, Intel Xeon).", "HSE06 band edges of a bulk crystal in our DFT code, 2 runs (2 to 20 atoms): 9 to 23 s each on 16 vCPUs (AMD EPYC).", "r²SCAN+rVV10 relaxation of a slab in our DFT code, 6 runs (60 to 200 atoms): 73 to 4,078 s each on 16 vCPUs (AMD EPYC, Intel Xeon).", "r²SCAN+rVV10 single point of a slab in our DFT code, 2 runs (200 atoms): 532 to 767 s each on 60 vCPUs (Intel Xeon).", "r²SCAN+rVV10 single point of a slab in our DFT code, 3 runs (60 to 140 atoms): 56 to 358 s each on 16 vCPUs (AMD EPYC, Intel Xeon)."]}